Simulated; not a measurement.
{"series": "Clusters of 5 atoms on graphene", "what_changes": "the metal", "about": "These values are gathered from the members' own records, and the series may have further members that aren't given here. A pair of members is compared in the methods that have both. The methods disagree on it if two put it in opposite orders, each by more than any stated margin, and it's otherwise too close to tell if one is within that margin. Signs are counted likewise. A percentage is null where the mean size is within the margin. Agreement between methods doesn't show that they're right.", "quantities": [{"quantity": "heaped less flat, for the whole cluster (positive if flat is lower), in eV", "methods_and_checks": ["Slab DFT in our DFT code, on the lowest flat and heaped clusters that a search with learned potentials and DFT found. Each semilocal method relaxed those, and any hybrid's or VASP's values are single points. A positive binding is a gain. One that breaks or much stretches a bond of the slab counts as reacted, and is used only where no other was found, or where most clusters react. A cluster is heaped if an atom sits on top of others, or stands over 1.2 Å above one and clearly further from the slab, so an upright one counts. Any other is called flat, and can be tilted, puckered or even three-dimensional. Either may be a saddle. This method missed our own marks against measurements. In r²SCAN+rVV10, dimers' binding on metals had a median error of 47% (0.09 eV; always guessing the measured median gives 34%), too strong in 6 of 14, with the right sign in 10 of 11 changes over 0.1 eV. Lone atoms' binding, nearly all on metals, had a median error of 26% (0.53 eV; always guessing the measured median gives 15%), too strong in 21 of 26, with the right sign in 48 of 62 changes over 0.1 eV. Whether the flat cluster of six is the lower gave the observed wetting in 50 of 59 pairs, and wrongly said 'wets' in 9 and 'does not wet' in 0, while guessing that metals alone are wetted gets 50. No nitride, silica or passivated face was among these. The search can miss a form's lowest cluster, and the slab, its mesh or a sheet's cell can be too small. A search of twice the effort from another seed, on 25 random pairs whose surface mostly stays intact, ended over 0.1 eV lower for 8 of 129 structures and as much higher for 1 (by at most 1.2 eV, or 11% of that one's binding against free atoms). It found 6 forms that the first hadn't, and missed 3. With a denser mesh (and a metal one layer thicker) or a wider sheet, the binding per atom of 12 clusters of four against free atoms moved by at most 0.09 eV (2%). Heaped less flat moved by at most 0.11 eV (10% of its mean size), but for one case whose new search missed the lowest heap, by 2.0 eV."], "members": [{"member": "Ag", "note": "Its own record lists doubts.", "r²SCAN+rVV10": 0.06, "PBEsol": -0.14, "rev-vdW-DF2": 0.18}, {"member": "Al", "note": "Its own record lists doubts.", "r²SCAN+rVV10": 0.14, "PBEsol": -0.3, "rev-vdW-DF2": -0.03}, {"member": "Au", "note": "Its own record lists doubts.", "r²SCAN+rVV10": -0.01, "PBEsol": -0.53, "rev-vdW-DF2": -0.01}, {"member": "Bi", "note": "Its own record lists doubts.", "r²SCAN+rVV10": -0.92, "PBEsol": -1.11, "rev-vdW-DF2": -0.82}, {"member": "Co", "r²SCAN+rVV10": -1.43, "PBEsol": -0.85, "rev-vdW-DF2": -1.18}, {"member": "Fe", "r²SCAN+rVV10": -1.49, "PBEsol": -1.22, "rev-vdW-DF2": -1.31}, {"member": "In", "r²SCAN+rVV10": -0.03, "PBEsol": -0.15, "rev-vdW-DF2": 0.01}, {"member": "Ir", "note": "Its flat form's atoms differ in height by 1.0 Å, so that form isn't a level layer. In PBEsol its lone adatom is another, from a wider search.", "r²SCAN+rVV10": -1.34, "PBEsol": -1.13, "rev-vdW-DF2": -1.29}, {"member": "Mg", "note": "Its own record lists doubts.", "r²SCAN+rVV10": -0.64, "PBEsol": -0.56}, {"member": "Mn", "note": "Its own record lists doubts.", "r²SCAN+rVV10": -1.17}, {"member": "Mo", "note": "In PBEsol and rev-vdW-DF2 its lone adatom is another, from a wider search. Its own record lists doubts.", "r²SCAN+rVV10": -1.88, "PBEsol": -1.8, "rev-vdW-DF2": -1.76}, {"member": "Nb", "note": "Its own record lists doubts.", "r²SCAN+rVV10": -1.53, "PBEsol": -1.57, "rev-vdW-DF2": -1.67}, {"member": "Ni", "note": "Its own record lists doubts.", "r²SCAN+rVV10": -0.95, "PBEsol": -0.93, "rev-vdW-DF2": -0.95}, {"member": "Pd", "note": "Its own record lists doubts.", "r²SCAN+rVV10": -1.31, "PBEsol": -1.13, "rev-vdW-DF2": -1.2}, {"member": "Pt", "note": "Its own record lists doubts.", "r²SCAN+rVV10": -1.81, "PBEsol": -1.83, "rev-vdW-DF2": -1.67}, {"member": "Re", "note": "In PBEsol its lone adatom is another, from a wider search.", "r²SCAN+rVV10": -2.2, "PBEsol": -2.16, "rev-vdW-DF2": -2.08}, {"member": "Rh", "r²SCAN+rVV10": -1.16, "PBEsol": -0.6, "rev-vdW-DF2": -0.81}, {"member": "Ru", "note": "Its own record lists doubts.", "r²SCAN+rVV10": -1.43, "PBEsol": -1.56, "rev-vdW-DF2": -1.55}, {"member": "Sb", "r²SCAN+rVV10": -0.86, "PBEsol": -1.02, "rev-vdW-DF2": -0.75}, {"member": "Sn", "note": "Its own record lists doubts.", "r²SCAN+rVV10": -0.8, "PBEsol": -1.08, "rev-vdW-DF2": -0.86}, {"member": "Ta", "note": "Its own record lists doubts.", "r²SCAN+rVV10": -2.35, "PBEsol": -2.21, "rev-vdW-DF2": -2.26}, {"member": "Ti", "note": "Its own record lists doubts.", "r²SCAN+rVV10": -0.92, "PBEsol": -0.6, "rev-vdW-DF2": -0.67}, {"member": "W", "note": "Its flat form's atoms differ in height by 0.8 Å, so that form isn't a level layer. In PBEsol its lone adatom is another, from a wider search.", "r²SCAN+rVV10": -2.93, "PBEsol": -2.61, "rev-vdW-DF2": -2.7}, {"member": "Zn", "note": "Its own record lists doubts.", "r²SCAN+rVV10": -0.41, "PBEsol": -0.55, "rev-vdW-DF2": -0.29}], "agreement": {"margin": 0.05, "all methods": {"on_each_member's_sign": {"agree": 19, "disagree": 2, "too_close_to_tell": 2}, "on_each_pair's_order": {"agree": 208, "disagree": 19, "too_close_to_tell": 26}}, "PBEsol against r²SCAN+rVV10": {"on_each_member's_sign": {"agree": 19, "disagree": 2, "too_close_to_tell": 2}, "on_each_pair's_order": {"agree": 211, "disagree": 18, "too_close_to_tell": 24}, "mean_difference": 0.0243, "mean_absolute_difference_as_percent_of_the_mean_size": 18.9, "mean_absolute_difference_in_changes_between_members_as_percent_of_their_mean_size": 35.1}, "rev-vdW-DF2 against r²SCAN+rVV10": {"on_each_member's_sign": {"agree": 19, "disagree": 0, "too_close_to_tell": 3}, "on_each_pair's_order": {"agree": 209, "disagree": 7, "too_close_to_tell": 15}, "mean_difference": 0.0859, "mean_absolute_difference_as_percent_of_the_mean_size": 11.1, "mean_absolute_difference_in_changes_between_members_as_percent_of_their_mean_size": 16.0}}}, {"quantity": "binding per atom, against lone adatoms, in eV", "methods_and_checks": ["Slab DFT in our DFT code, on the lowest flat and heaped clusters that a search with learned potentials and DFT found. Each semilocal method relaxed those, and any hybrid's or VASP's values are single points. A positive binding is a gain. One that breaks or much stretches a bond of the slab counts as reacted, and is used only where no other was found, or where most clusters react. A cluster is heaped if an atom sits on top of others, or stands over 1.2 Å above one and clearly further from the slab, so an upright one counts. Any other is called flat, and can be tilted, puckered or even three-dimensional. Either may be a saddle. This method missed our own marks against measurements. In r²SCAN+rVV10, dimers' binding on metals had a median error of 47% (0.09 eV; always guessing the measured median gives 34%), too strong in 6 of 14, with the right sign in 10 of 11 changes over 0.1 eV. Lone atoms' binding, nearly all on metals, had a median error of 26% (0.53 eV; always guessing the measured median gives 15%), too strong in 21 of 26, with the right sign in 48 of 62 changes over 0.1 eV. Whether the flat cluster of six is the lower gave the observed wetting in 50 of 59 pairs, and wrongly said 'wets' in 9 and 'does not wet' in 0, while guessing that metals alone are wetted gets 50. No nitride, silica or passivated face was among these. The search can miss a form's lowest cluster, and the slab, its mesh or a sheet's cell can be too small. A search of twice the effort from another seed, on 25 random pairs whose surface mostly stays intact, ended over 0.1 eV lower for 8 of 129 structures and as much higher for 1 (by at most 1.2 eV, or 11% of that one's binding against free atoms). It found 6 forms that the first hadn't, and missed 3. With a denser mesh (and a metal one layer thicker) or a wider sheet, the binding per atom of 12 clusters of four against free atoms moved by at most 0.09 eV (2%). Heaped less flat moved by at most 0.11 eV (10% of its mean size), but for one case whose new search missed the lowest heap, by 2.0 eV."], "members": [{"member": "Ag", "note": "Its own record lists doubts.", "r²SCAN+rVV10": 1.3, "PBEsol": 1.43, "rev-vdW-DF2": 1.23}, {"member": "Al", "note": "Its own record lists doubts.", "r²SCAN+rVV10": 0.97, "PBEsol": 0.8, "rev-vdW-DF2": 0.73}, {"member": "Au", "note": "Its own record lists doubts.", "r²SCAN+rVV10": 1.59, "PBEsol": 1.71, "rev-vdW-DF2": 1.51}, {"member": "Bi", "note": "Its own record lists doubts.", "r²SCAN+rVV10": 1.78, "PBEsol": 2.24, "rev-vdW-DF2": 2.03}, {"member": "Co", "r²SCAN+rVV10": 1.61, "PBEsol": 1.41, "rev-vdW-DF2": 1.55}, {"member": "Cu", "r²SCAN+rVV10": 1.53, "PBEsol": 1.63, "rev-vdW-DF2": 1.5}, {"member": "Fe", "PBEsol": 1.67, "rev-vdW-DF2": 1.78}, {"member": "In", "r²SCAN+rVV10": 0.69, "PBEsol": 0.62, "rev-vdW-DF2": 0.58}, {"member": "Ir", "note": "Its flat form's atoms differ in height by 1.0 Å, so that form isn't a level layer. In PBEsol its lone adatom is another, from a wider search.", "r²SCAN+rVV10": 2.77, "PBEsol": 2.86, "rev-vdW-DF2": 2.75}, {"member": "Mg", "note": "Its own record lists doubts.", "r²SCAN+rVV10": 0.47, "PBEsol": 0.5, "rev-vdW-DF2": 0.22}, {"member": "Mn", "note": "Its own record lists doubts.", "r²SCAN+rVV10": 1.06, "PBEsol": 1.59, "rev-vdW-DF2": 1.41}, {"member": "Mo", "note": "In PBEsol and rev-vdW-DF2 its lone adatom is another, from a wider search. Its own record lists doubts.", "r²SCAN+rVV10": 2.47, "PBEsol": 3.17, "rev-vdW-DF2": 3.24}, {"member": "Nb", "note": "Its own record lists doubts.", "r²SCAN+rVV10": 2.74, "PBEsol": 3.05}, {"member": "Ni", "note": "Its own record lists doubts.", "r²SCAN+rVV10": 1.32, "PBEsol": 1.12, "rev-vdW-DF2": 1.2}, {"member": "Pd", "note": "Its own record lists doubts.", "r²SCAN+rVV10": 0.93, "PBEsol": 0.94, "rev-vdW-DF2": 0.86}, {"member": "Pt", "note": "Its own record lists doubts.", "r²SCAN+rVV10": 1.78, "PBEsol": 1.74, "rev-vdW-DF2": 1.65}, {"member": "Re", "note": "In PBEsol its lone adatom is another, from a wider search.", "r²SCAN+rVV10": 3.75, "PBEsol": 4.16, "rev-vdW-DF2": 4.17}, {"member": "Rh", "r²SCAN+rVV10": 1.67, "PBEsol": 1.54, "rev-vdW-DF2": 1.58}, {"member": "Ru", "note": "Its own record lists doubts.", "r²SCAN+rVV10": 2.0, "PBEsol": 2.16, "rev-vdW-DF2": 2.19}, {"member": "Sb", "r²SCAN+rVV10": 2.06, "PBEsol": 2.44, "rev-vdW-DF2": 2.2}, {"member": "Sn", "note": "Its own record lists doubts.", "r²SCAN+rVV10": 2.13, "PBEsol": 2.29, "rev-vdW-DF2": 2.09}, {"member": "Ta", "note": "Its own record lists doubts.", "r²SCAN+rVV10": 3.33}, {"member": "Ti", "note": "Its own record lists doubts.", "r²SCAN+rVV10": 1.44}, {"member": "W", "note": "Its flat form's atoms differ in height by 0.8 Å, so that form isn't a level layer. In PBEsol its lone adatom is another, from a wider search.", "r²SCAN+rVV10": 3.75, "PBEsol": 4.28, "rev-vdW-DF2": 4.35}, {"member": "Zn", "note": "Its own record lists doubts.", "r²SCAN+rVV10": 0.32, "PBEsol": 0.36, "rev-vdW-DF2": 0.14}]}, {"quantity": "energy per atom over the bulk metal, in eV", "methods_and_checks": ["Slab DFT in our DFT code, on the lowest flat and heaped clusters that a search with learned potentials and DFT found. Each semilocal method relaxed those, and any hybrid's or VASP's values are single points. A positive binding is a gain. One that breaks or much stretches a bond of the slab counts as reacted, and is used only where no other was found, or where most clusters react. A cluster is heaped if an atom sits on top of others, or stands over 1.2 Å above one and clearly further from the slab, so an upright one counts. Any other is called flat, and can be tilted, puckered or even three-dimensional. Either may be a saddle. This method missed our own marks against measurements. In r²SCAN+rVV10, dimers' binding on metals had a median error of 47% (0.09 eV; always guessing the measured median gives 34%), too strong in 6 of 14, with the right sign in 10 of 11 changes over 0.1 eV. Lone atoms' binding, nearly all on metals, had a median error of 26% (0.53 eV; always guessing the measured median gives 15%), too strong in 21 of 26, with the right sign in 48 of 62 changes over 0.1 eV. Whether the flat cluster of six is the lower gave the observed wetting in 50 of 59 pairs, and wrongly said 'wets' in 9 and 'does not wet' in 0, while guessing that metals alone are wetted gets 50. No nitride, silica or passivated face was among these. The search can miss a form's lowest cluster, and the slab, its mesh or a sheet's cell can be too small. A search of twice the effort from another seed, on 25 random pairs whose surface mostly stays intact, ended over 0.1 eV lower for 8 of 129 structures and as much higher for 1 (by at most 1.2 eV, or 11% of that one's binding against free atoms). It found 6 forms that the first hadn't, and missed 3. With a denser mesh (and a metal one layer thicker) or a wider sheet, the binding per atom of 12 clusters of four against free atoms moved by at most 0.09 eV (2%). Heaped less flat moved by at most 0.11 eV (10% of its mean size), but for one case whose new search missed the lowest heap, by 2.0 eV."], "members": [{"member": "Ag", "note": "Its own record lists doubts.", "r²SCAN+rVV10": 1.59, "PBEsol": 1.55, "rev-vdW-DF2": 1.35}, {"member": "Al", "note": "Its own record lists doubts.", "r²SCAN+rVV10": 1.76, "PBEsol": 1.74, "rev-vdW-DF2": 1.52}, {"member": "Au", "note": "Its own record lists doubts.", "r²SCAN+rVV10": 1.73, "PBEsol": 1.62, "rev-vdW-DF2": 1.48}, {"member": "Co", "r²SCAN+rVV10": 2.47, "PBEsol": 2.64, "rev-vdW-DF2": 2.46}, {"member": "Cu", "r²SCAN+rVV10": 1.98, "PBEsol": 1.9, "rev-vdW-DF2": 1.7}, {"member": "Fe", "r²SCAN+rVV10": 2.46, "PBEsol": 2.54, "rev-vdW-DF2": 2.38}, {"member": "Ir", "note": "Its flat form's atoms differ in height by 1.0 Å, so that form isn't a level layer. In PBEsol its lone adatom is another, from a wider search.", "r²SCAN+rVV10": 3.63, "PBEsol": 3.63, "rev-vdW-DF2": 3.44}, {"member": "Mg", "note": "Its own record lists doubts.", "r²SCAN+rVV10": 1.2, "PBEsol": 1.16, "rev-vdW-DF2": 0.99}, {"member": "Mo", "note": "In PBEsol and rev-vdW-DF2 its lone adatom is another, from a wider search. Its own record lists doubts.", "r²SCAN+rVV10": 3.23, "PBEsol": 3.14, "rev-vdW-DF2": 3.04}, {"member": "Nb", "note": "Its own record lists doubts.", "r²SCAN+rVV10": 2.72, "PBEsol": 2.66, "rev-vdW-DF2": 2.58}, {"member": "Ni", "note": "Its own record lists doubts.", "r²SCAN+rVV10": 2.34, "PBEsol": 2.24, "rev-vdW-DF2": 2.12}, {"member": "Pd", "note": "Its own record lists doubts.", "r²SCAN+rVV10": 2.0, "PBEsol": 1.97, "rev-vdW-DF2": 1.85}, {"member": "Pt", "note": "Its own record lists doubts.", "r²SCAN+rVV10": 2.59, "PBEsol": 2.56, "rev-vdW-DF2": 2.38}, {"member": "Re", "note": "In PBEsol its lone adatom is another, from a wider search.", "r²SCAN+rVV10": 4.0, "PBEsol": 3.87, "rev-vdW-DF2": 3.72}, {"member": "Rh", "r²SCAN+rVV10": 2.71, "PBEsol": 2.79, "rev-vdW-DF2": 2.64}, {"member": "Ru", "note": "Its own record lists doubts.", "r²SCAN+rVV10": 3.27, "PBEsol": 3.28, "rev-vdW-DF2": 3.14}, {"member": "Ta", "note": "Its own record lists doubts.", "r²SCAN+rVV10": 3.22, "PBEsol": 3.08, "rev-vdW-DF2": 2.98}, {"member": "Ti", "note": "Its own record lists doubts.", "r²SCAN+rVV10": 1.97, "PBEsol": 1.95, "rev-vdW-DF2": 1.94}, {"member": "W", "note": "Its flat form's atoms differ in height by 0.8 Å, so that form isn't a level layer. In PBEsol its lone adatom is another, from a wider search.", "r²SCAN+rVV10": 4.01, "PBEsol": 3.83, "rev-vdW-DF2": 3.68}, {"member": "Zn", "note": "Its own record lists doubts.", "r²SCAN+rVV10": 1.22, "PBEsol": 1.17, "rev-vdW-DF2": 0.84}], "agreement": {"margin": 0.04, "all methods": {"on_each_member's_sign": {"agree": 20, "disagree": 0}, "on_each_pair's_order": {"agree": 177, "disagree": 1, "too_close_to_tell": 12}}, "PBEsol against r²SCAN+rVV10": {"on_each_member's_sign": {"agree": 20, "disagree": 0}, "on_each_pair's_order": {"agree": 177, "disagree": 1, "too_close_to_tell": 12}, "mean_difference": -0.039, "mean_absolute_difference_as_percent_of_the_mean_size": 2.9, "mean_absolute_difference_in_changes_between_members_as_percent_of_their_mean_size": 9.3}, "rev-vdW-DF2 against r²SCAN+rVV10": {"on_each_member's_sign": {"agree": 20, "disagree": 0}, "on_each_pair's_order": {"agree": 178, "disagree": 1, "too_close_to_tell": 11}, "mean_difference": -0.193, "mean_absolute_difference_as_percent_of_the_mean_size": 7.7, "mean_absolute_difference_in_changes_between_members_as_percent_of_their_mean_size": 11.2}}}]}